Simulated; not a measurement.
{"property": "local vibrational modes of a defect", "host": "α-quartz SiO₂", "formula": "SiO2", "defect": "C on a site of O paired with an interstitial F", "symbol": "C_O–F_i", "charge": "-1", "space_group_of_the_host": "P3_221", "series": ["Local modes of C on a site of O paired with another defect, in α-quartz SiO₂", "Local modes of C_O–F_i in α-quartz SiO₂, by charge", "Local modes of C_O–F_i(-1) across hosts"], "method": "Every value is calculated by DFT, and not measured, in the plane-wave PAW program VASP 6.6.1, and is in the meta-GGA r²SCAN unless it's under another method's name. The cell has 72 sites, on the lattice of r²SCAN in our DFT code, with one mean-value k-point, a cutoff of 500 eV and the PAW files C_GW_new, F_GW_new, O_GW_new and Si. Its charge has a uniform background, and its forces no correction for that. Each run began with a rough one in PBEsol, from neutral atoms, whose mismatch in charge can set off a BRMIX warning there. The form and spin that it starts from were the lowest at this charge in HSE06, in a search of many sites, shapes and spins in our DFT code, on an earlier build, in which this charge is stable for some Fermi levels. That leaves out states whose carrier spreads into the host's bands. Such a search misses a lower form in about 4% of cases. r²SCAN relaxed that start, and moved each light atom (C#2 and F#1) by ±0.02 Å along three axes. The other force constants began as the perfect supercell's in r²SCAN, with guessed springs for new bonds. Those that a local mode needs were then calculated, by further moves along it, until at least 95% of it lay along calculated moves. That analysis is by our own code. To compare methods, the screened hybrid HSE06 and the GGAs PBEsol and RPBE were each set to relax the defect in that cell, and to move it there along the highest of those modes, up to three (only the highest of a degenerate set), allowing for a small change in their shape. All keep that one lattice. Each method's own would change its values. There is no dispersion term, spin–orbit coupling, temperature or zero-point expansion of the lattice.", "lab_check": "For modes of heavier atoms, r²SCAN passed a check against 45 measured lines in semiconductors, with none in an oxide. It found no mode for one. Its harmonic values of the rest were 2.0% off on average and 9% at worst, and its changes between defects in one host were 8% off, with the right sign in 269 of the 270 that were over 3%. HSE06 was about 2% off, and PBEsol and RPBE 3 to 4% too low. Over both H and heavier atoms, 45 isotope shifts were 4.6% off. Most of the measured lines were read in abstracts, reviews and tables, and no mode in a gap of the host's bands was among them.", "known_error": "In 95 defects in oxides, nitrides and other crystals with wide gaps, a cell of about twice this size changed local modes by 0.5% on average and 2.6% at most, but for one that relaxed otherwise. A 2×2×2 k-mesh changed those of about 120 defects by 0.2% on average and 3% at most. Harder PAW files at 950 eV changed 115 defects' modes by 0.5% on average and 7% at most. Moving every atom changed three defects' by at most 0.2%. A mode near a band's edge can count as local in one cell and not in another, and one can be missed if it's weakly localised, above all in a gap, or if it lies mostly on a displaced neighbour. Under 1,000 cm⁻¹ HSE06's values, which come from its forces, are now and then rough. ", "definitions": "A local mode here lies outside the perfect crystal's phonon bands (over 1% above their top, or in a gap and 2.5% clear of them), and has at least 30% of its kinetic energy on the light atoms and their neighbours. The defect's other atoms may have modes of their own, which are given apart, and only where they were calculated and lie over 2% above the bands. The point group is that of the atoms within about 3 Å of the defect, to 0.05 Å. Modes that it makes degenerate are given as one, at their mean, since the cell's shape and its k-points can split them, and can lower the point group too. Wavenumbers are harmonic unless they're called anharmonic, and are for each element's commonest isotope. Whether a mode shows in infrared absorption or Raman scattering isn't calculated. A light atom's force constants and own wavenumbers are with every other atom held, along its three principal axes, and aren't lines of a spectrum. Its quartiles are those of the wavenumbers among which its kinetic energy along that axis is shared once all atoms move. Inside the host's bands these are rough, since they rest mostly on the perfect crystal's force constants, and are no sharp lines. A small v is a vacancy.", "structure_in_r²SCAN": {"shape": "One F lies between the sites, with 1 C at 1.46 Å, 5 O at 2.40 to 2.82 Å and 4 Si at 2.46 to 2.87 Å. One C lies on a 2-fold site of O, with 1 F at 1.46 Å and 2 Si at 1.74 Å. Those two atoms are 1.46 Å apart.", "point_group": "C1", "atoms_Å": {"F#1": "0.000 0.000 0.000", "C#2": "1.375 0.244 0.414", "Si#3": "1.331 1.404 1.711", "Si#4": "2.435 -1.004 -0.186", "O#5": "-1.918 -0.335 -1.408", "Si#6": "-1.190 1.032 -1.893", "O#7": "-1.115 2.206 -0.778", "O#8": "-1.770 -1.615 1.018", "O#9": "0.235 0.755 -2.597", "O#10": "1.542 -2.222 -0.809", "Si#11": "-2.692 -0.986 -0.150"}, "largest_force_left_eV/Å": 0.005}, "electrons_in_r²SCAN": {"net_spin_μB": 0, "least_gap_within_one_spin_at_the_k_point_eV": 3.1, "energies_of_other_net_spins_above_it_unrelaxed_eV": {"2 μB": 2.99}}, "top_of_the_host's_phonon_bands_in_r²SCAN": "1226 cm⁻¹, from the force constants of a perfect cell of 144 sites. Those lack the long-range field of the longest longitudinal optical waves, which may lie higher, or in a gap. Without that field a gap among the optical bands can also close, and a mode in it then isn't listed.", "local_modes": [{"r²SCAN_wavenumber_cm⁻¹": 979, "degeneracy": 1, "lies": "in the gap between the host's phonon bands, from 861 to 1062 cm⁻¹", "motion": "It's shared by F#1 and C#2.", "shares_of_its_kinetic_energy": {"C#2": 0.57, "F#1": 0.23, "Si#3": 0.05, "Si#4": 0.04}, "moves_for_a_longest_of_1": {"F#1": "-0.47 -0.10 -0.15", "C#2": "0.90 0.16 0.41", "Si#3": "-0.01 -0.12 -0.16", "Si#4": "-0.14 0.11 0.04", "O#10": "0.06 0.10 0.09"}, "changes_of_bonds_with_those_moves": {"F#1–C#2": 1.5, "C#2–Si#3": -0.59, "C#2–Si#4": -0.46, "F#1–O#5": -0.52, "F#1–Si#6": -0.27, "F#1–Si#3": 0.23, "F#1–O#7": -0.18, "F#1–O#8": -0.34, "F#1–Si#4": 0.22, "F#1–Si#11": -0.47}, "direction_of_C#2's_move": "66° from the c axis", "isotopes_in_r²SCAN": [{"change": "¹³C in place of ¹²C at C#2", "wavenumber_cm⁻¹": 957, "shift_cm⁻¹": -21.9}], "by_method_cm⁻¹": {"r²SCAN": 979, "HSE06": 1033, "PBEsol": 989, "RPBE": 954}, "methods'_range_as_%_of_their_mean": 8.0}], "light_atoms_in_r²SCAN": [{"atom": "C#2", "neighbours_Å": {"F#1": 1.456, "Si#3": 1.741, "Si#4": 1.744}, "principal_axes": [{"axis": "-0.38 0.73 0.57", "force_constant_eV/Å²": 54.7, "own_wavenumber_cm⁻¹": 1113, "quartiles_cm⁻¹": [1150, 1230, 1230]}, {"axis": "0.91 0.16 0.39", "force_constant_eV/Å²": 29.2, "own_wavenumber_cm⁻¹": 813, "quartiles_cm⁻¹": [430, 980, 980]}, {"axis": "-0.19 -0.66 0.72", "force_constant_eV/Å²": 4.2, "own_wavenumber_cm⁻¹": 308, "quartiles_cm⁻¹": [170, 280, 360]}]}, {"atom": "F#1", "neighbours_Å": {"C#2": 1.456, "O#5": 2.403, "Si#6": 2.463, "Si#3": 2.583, "O#7": 2.592, "O#8": 2.603, "Si#4": 2.641, "O#9": 2.715, "O#10": 2.823, "Si#11": 2.871}, "principal_axes": [{"axis": "-0.94 -0.17 -0.30", "force_constant_eV/Å²": 29.1, "own_wavenumber_cm⁻¹": 645, "quartiles_cm⁻¹": [380, 490, 830]}, {"axis": "-0.24 0.95 0.21", "force_constant_eV/Å²": 4.01, "own_wavenumber_cm⁻¹": 240, "quartiles_cm⁻¹": [160, 220, 270]}, {"axis": "-0.25 -0.27 0.93", "force_constant_eV/Å²": 2.4, "own_wavenumber_cm⁻¹": 185, "quartiles_cm⁻¹": [120, 170, 200]}]}], "bonds_by_method_Å": {"F#1–C#2": {"r²SCAN": 1.456, "HSE06": 1.435, "PBEsol": 1.445, "RPBE": 1.464}}, "host_crystal": {"primitive_cell_Å": ["4.9192 0.0000 0.0000", "-2.4596 4.2602 0.0000", "0.0000 0.0000 5.4160"], "supercell_matrices": {"72 sites": [[-1, -2, -1], [1, 2, -1], [2, 0, -1]]}}, "run_times": ["r²SCAN relaxation, force constants and local modes, in VASP, in the small cell (73 atoms): 2,320 s on 16 vCPUs (AMD EPYC).", "HSE06 relaxation and displacements, in VASP, in the small cell (73 atoms): 2,263 s on 16 vCPUs (AMD EPYC).", "PBEsol relaxation and displacements, in VASP, in the small cell (73 atoms): 347 s on 16 vCPUs (AMD EPYC).", "RPBE relaxation and displacements, in VASP, in the small cell (73 atoms): 239 s on 16 vCPUs (Intel Xeon).", "r²SCAN single point at another spin, in VASP, in the small cell (73 atoms): 146 s on 16 vCPUs (AMD EPYC)."]}